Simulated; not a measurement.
{"reaction": "MoO2I2 + AlCl3 → MoO2ClI + AlCl2I", "what": "Exchange of ligands in the gas: I on Mo changes places with Cl on the Al of AlCl3.", "about": "One reaction of two uncharged molecules in the gas. The first is a precursor for atomic layer or chemical vapour deposition, a fragment of one or the product of its earlier exchanges, and the other a co-reactant, etchant, by-product or radical that it may meet. Such reactions run where doses overlap, and are only analogues of those on a surface. The reaction was listed by rule, so the same pair may react faster in another way, and its molecules may never have been made. Each is taken as a monomer, though some, such as BH3 and many of Al's, dimerise. Formulas show which atoms are joined, and no multiple bonds.", "method": {"program": "PySCF 2.15.1, in Gaussian basis sets with density fitting. Elements beyond Kr have scalar-relativistic core potentials, and lighter ones no relativity.", "search": "The learned potential OrbMol-v2 searched each molecule's shapes, conformers and spins. It sought the path from random guesses with the bonds half made, and by drawing the free molecules together, and followed each saddle down on both sides. Isomers of one complex are taken to interconvert freely.", "structures": "The lowest few forms of each molecule and the lowest path's saddles were relaxed in ωB97X-D3(BJ), in def2-TZVP with def2-SVP on C and H. So were that path's intermediates, and the reactants' complex and the deepest one where the potential binds them by over 34 kJ/mol, in one whole spin. That functional also gave the harmonic vibrations (by finite differences), the dipoles, the Mayer bond orders and the Hirshfeld charges, whose free atoms are spherical, spin-restricted Hartree–Fock ones.", "energies": "Single points on those structures in def2-TZVPD, with no counterpoise correction. ωB97M-V is the main method, and each molecule has the spin that is lowest in it. Open shells are unrestricted, and so is a singlet saddle, pair's complex or molecule with a partly filled d shell, where ωB97X-D3(BJ) finds that lower. Those states were tested for stability only in that functional, from which the others start. The d⁰ molecules of Cr, Ru and Os were tested too, unless a doubt says otherwise, but are taken as open shells only where all four functionals prefer that by 8 kJ/mol or more, since exact exchange favours it. Other singlet molecules are restricted and untested. r²SCAN has no exact exchange, and usually puts barriers too low. Spin–orbit coupling is left out, but for the levels of free O, OH and halogen atoms, which are from separate first-order PBE0 runs in our DFT code.", "CCSD(T)": "On restricted Hartree–Fock orbitals with a frozen core, in def2-TZVPP, plus MP2's change on going to def2-QZVPP. It isn't extrapolated to a complete basis. Transition metals' outer s and p shells, and the d shells of Ga to Br and In to I, are correlated in these valence bases with no counterpoise correction, which overbinds their saddles and complexes (by up to 26 kJ/mol, or 39%, in a few tests in MP2).", "thermal_terms": "Ideal gases at 1 bar, of rigid rotors with unscaled harmonic vibrations, each in one conformer. The entropy of modes under about 100 cm⁻¹ is damped by Grimme's formula. All the methods share these terms.", "rates": "Transition-state theory from the free reactants over each saddle, with Eckart's tunnelling. That is in series with their meeting, as hard spheres 5 Å across, and with the products' parting, by detailed balance with such a meeting (or for a single product, with its falling apart at kT/h). They're forward rates, in the limit of high pressure, with any complex in a steady state. An error of 10 kJ/mol changes one eightfold at 300 °C. The shared entropies' error can be tenfold too, and isn't in the spread."}, "known_errors": ["Against measurements on small molecules, ωB97M-V missed three of our five marks. Its reaction enthalpies are off by 7 kJ/mol on average (8%) in 27 cases with no transition metal, which passed, and by 20 (24%) in 14 with one, which missed. Its 16 rates of abstraction are off threefold on average, which passed. Its 12 other rates are off twentyfold, and their changes between like cases by 106%, which missed. The worst are its only two of transition metals: Ti(NMe2)4 with NH3 is ten million times too slow, for no known reason, and Fe(CO)4 with H2, which changes spin, 20,000 times too fast. Its 20 activation energies are off by 7 kJ/mol (42%), which missed. In that order CCSD(T), which lacks that Ti case, is off by 6%, 16%, elevenfold, eightfold and 21%. Four more cases have no calculated rate. Nearly all the rates are of silanes and germanes, and none is of Mo, W, Ru, Rh or Ir, nor of an exchange between centres, a silylation, an addition to an oxo or a transfer of O.", "In 47 random cases with a rate, most of them small, a separate search from other random starts gave one over ten times higher in 1 (2%), by 300,000 times, and over ten times lower in 2.", "DFT refines only the potential's lowest saddle for a stage, unless that fails. "], "molecules": {"MoO2I2": {"spin": "singlet", "reacting_bonds": ["Mo–I 2.57 Å, order 1.12"], "charges_e": ["Mo +0.75"], "dipole_D": 1.74, "symmetry_number": 2}, "AlCl3": {"spin": "singlet", "reacting_bonds": ["Al–Cl 2.07 Å, order 1.27"], "charges_e": ["Al +0.54"], "dipole_D": 0.0, "symmetry_number": 6}, "MoO2ClI": {"spin": "singlet", "reacting_bonds": ["Mo–Cl 2.24 Å, order 1.00"], "charges_e": ["Mo +0.82"], "dipole_D": 1.51, "symmetry_number": 1}, "AlCl2I": {"spin": "singlet", "reacting_bonds": ["Al–I 2.42 Å, order 1.29"], "charges_e": ["Al +0.47"], "dipole_D": 0.6, "symmetry_number": 2}}, "reaction_enthalpy_at_298_K_kJ_mol": {"ωB97M-V": 11.5, "PW6B95-D3(BJ)": 14.3, "PBE0-D3(BJ)": 11.7, "r²SCAN-D4": 12.6, "CCSD(T)": 18.5, "range": "7.0 kJ/mol, 51% of their mean size", "signs": "agree"}, "of_which_zero_point_kJ_mol": 0.1, "reaction_entropy_at_298_K_J_mol_K": 16.6, "ωB97M-V_reaction_free_energy_at_1_bar_kJ_mol": {"100 °C": 5.3, "200 °C": 3.6, "300 °C": 1.9, "400 °C": 0.2}, "paths": [{"whole_spin": "singlet", "tries": 64, "path": "The lowest found. A lower one may exist.", "stages": [{"no_barrier": "On the potential the free reactants can fall together into an intermediate with both the old and the new bonds with no barrier. ωB97X-D3(BJ) single points at 18 places on that approach, from +1 to -81 kJ/mol over those molecules in their lowest spins, show none over 4 kJ/mol, though one between two of them wouldn't show, and that functional and basis tend to bind more than ωB97M-V does."}, {"no_barrier": "On the potential the free products can fall together into an intermediate with both the old and the new bonds with no barrier. ωB97X-D3(BJ) single points at 20 places on that approach, from +1 to -101 kJ/mol over those molecules in their lowest spins, show none over 4 kJ/mol, though one between two of them wouldn't show, and that functional and basis tend to bind more than ωB97M-V does."}], "lowest_complexes_found": [{"what": "the reactants' complex", "enthalpy_over_the_free_reactants_at_298_K_kJ_mol": {"ωB97M-V": -93.0, "PW6B95-D3(BJ)": -105.5, "PBE0-D3(BJ)": -100.2, "r²SCAN-D4": -98.8, "range": "12.5 kJ/mol, 13% of their mean size", "signs": "agree"}, "entropy_at_298_K_J_mol_K": -171.5, "parting": ["Mo–I 2.55 Å, order 1.29", "Al–Cl 2.17 Å, order 0.84"], "forming": ["Mo–Cl 2.86 Å, order 0.38", "Al–I 4.42 Å, order 0.00"], "other_bonds_between_the_two": ["O–Al 1.85 Å, order 0.65"], "charge_on_the_first_reactants_atoms_e": 0.22}, {"what": "an intermediate with both the old and the new bonds", "enthalpy_over_the_free_reactants_at_298_K_kJ_mol": {"ωB97M-V": -42.0, "PW6B95-D3(BJ)": -44.9, "PBE0-D3(BJ)": -45.2, "r²SCAN-D4": -33.4, "range": "11.8 kJ/mol, 29% of their mean size", "signs": "agree"}, "entropy_at_298_K_J_mol_K": -161.7, "parting": ["Mo–I 2.74 Å, order 0.78", "Al–Cl 2.20 Å, order 0.80"], "forming": ["Mo–Cl 2.64 Å, order 0.48", "Al–I 2.60 Å, order 0.64"], "charge_on_the_first_reactants_atoms_e": 0.17}]}], "rates": {"no_saddle": "The methods enter only by the reaction's free energy, so their agreement says nothing of the rate's error.", "°C": [100, 200, 300, 400], "log10_rate_constant_cm3_per_molecule_and_s": {"ωB97M-V": [-10.5, -10.2, -10.0, -9.9], "PW6B95-D3(BJ)": [-10.9, -10.4, -10.2, -10.0], "PBE0-D3(BJ)": [-10.5, -10.2, -10.0, -9.9], "r²SCAN-D4": [-10.6, -10.3, -10.1, -9.9], "CCSD(T)": [-11.4, -10.8, -10.5, -10.2], "range": [0.9, 0.6, 0.5, 0.3]}, "ωB97M-V_log10_chance_per_collision": [-0.9, -0.6, -0.4, -0.3], "ωB97M-V_limited_at_300_°C_by": "the products' parting, so this is only a ceiling, and the need to line up can make the real rate far lower"}, "run_times": ["search over shapes, conformers and spins, with the learned potential OrbMol-v2, 4 runs (4 to 5 atoms): 13 to 18 s each on 4 vCPUs (AMD EPYC).", "ωB97X-D3(BJ) relaxations and vibrations, and single points in four functionals, in PySCF, 3 runs (4 to 5 atoms): 58 to 438 s each on 8 vCPUs (AMD EPYC).", "ωB97X-D3(BJ) relaxations and vibrations, and single points in four functionals, in PySCF (4 atoms): 68 s on 4 vCPUs (AMD EPYC).", "search for a reaction's path, with the learned potential OrbMol-v2 (9 atoms): 243 s on 16 vCPUs (AMD EPYC).", "ωB97X-D3(BJ) single points along a path, in PySCF, 2 runs (9 atoms): 466 to 607 s each on 16 vCPUs (AMD EPYC, Intel Xeon).", "ωB97X-D3(BJ) relaxation of a complex, its vibrations, and single points in four functionals, in PySCF, 2 runs (9 atoms): 1,377 to 1,629 s each on 16 vCPUs (AMD EPYC).", "CCSD(T) in a triple-zeta basis, and MP2 in that and a quadruple-zeta one, in PySCF, 3 runs (4 to 5 atoms): 86 to 1,362 s each on 8 vCPUs (AMD EPYC, Intel Xeon).", "CCSD(T) in a triple-zeta basis, and MP2 in that and a quadruple-zeta one, in PySCF (4 atoms): 81 s on 4 vCPUs (AMD EPYC)."]}